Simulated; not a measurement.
{"material": "R-3m RbErO₂(10-14) on F-43m LiAlSi(110)", "family": "junctions of semiconductors and insulators", "design": {"substrate": "LiAlSi", "film": "RbErO2", "fit": 1}, "method": "One abrupt interface between two stoichiometric slabs in vacuum, at 0 K, with the film strained to the substrate. Indices are on the axes of each space group's standard setting. Each crystal was relaxed beforehand in r²SCAN+rVV10 in VASP. The learned potential PET-MAD ranked its faces and endings, and with D3 chose the arrangement, and but for magnetic metals and some other magnets set the film's thinning and inner displacements and each slab's far face, which DFT holds as they are. r²SCAN+rVV10 in our DFT code (PAW, 480 eV, dipole correction) relaxed up to 6 Å on each side of the interface, and the same atoms of each slab alone, for up to three pairs of endings. The values are those of the pair with the highest work of separation less the cost of its two cuts, which is the potential's less what the bare slabs gain in DFT. Band edges are those of the unstrained bulk crystals in HSE06, plus any spin–orbit shift from r²SCAN in VASP, lined up by the atoms' potentials in each slab's middle, and followed to the interface along any field there.", "check_against_measurements": {"summary": "The valence offsets were compared with published measurements on 103 pairs, whatever face was measured, and the conduction offsets on 40, many of them derived from measured gaps. They were 0.91 and 0.93 eV off (root mean square). Half of the valence offsets were within 0.38 eV, but 19 missed by over 1 eV, and the worst by 3.9 eV. Sorted afterwards, those with a face that is said to be made neutral by a partly filled plane, or with a warning of a field, did no better than predicting no change, and those with a gap of over 6 eV were about 1.2 eV off. The work and the dipole are unchecked. About a fifth of the library was added after this comparison: most of its magnets, ordered alloys and semimetals, every crystal of over 24 atoms, and those with Pr, Nd or a noble gas.", "properties": {"valence offset": {"bar": "missed, with a mean error in a change of 0.92 eV, against a bar of 0.35 and 1.76 for predicting no change", "least_change_taken_as_resolved": "0.95 eV"}, "conduction offset": {"bar": "missed, with a mean error in a change of 0.70 eV, against a bar of 0.35 and 1.42 for predicting no change", "least_change_taken_as_resolved": "0.95 eV"}}}, "known_limit": "Where our DFT code holds a lanthanide's 4f shell in the core, it uses pslibrary's PAW files with an added f projector. That projector was set by agreement with VASP, so a repeat in VASP isn't wholly independent. Our DFT code often warns that a k-mesh, which is shifted off Γ, lacks the crystal's symmetry. For 107 bulk crystals with that warning, the HSE06 gaps were within 0.1 eV of VASP's. Its effect on the slabs is untested.", "warnings": ["The 4f electrons of Er are held in the core, as for a trivalent atom, by pslibrary's PAW files with an added f projector that was set by agreement with VASP.", "Nothing tests how far the two crystals would react in time, or whether this interface could be grown. Other faces, endings or oxygen contents can give very different values."], "caution": "Some of these results are doubtful; see the notes after them.", "substrate": {"formula": "LiAlSi", "space_group": "F-43m", "lattice_lengths_A": [5.909, 5.909, 5.909], "face": "(110)", "cells_in_the_ending": 1, "outer_planes_before_relaxing": "LiAlSi, LiAlSi at 2.1 Å", "on_the_relaxed_bare_face": "each element's outermost atom lies at a depth of 0.0 Å for Li, 0.3 Å for Si and 0.8 Å for Al", "hse06_gap_eV": 0.46, "r2scan_rvv10_gap_without_spin_orbit_coupling_eV": 0.27, "spin_orbit_coupling_included": false, "bare_ionisation_energy_eV": 4.06, "bare_electron_affinity_eV": 3.6}, "film": {"formula": "RbErO2", "space_group": "R-3m", "lattice_lengths_A": [3.425, 3.425, 19.4], "face": "(10-14)", "cells_in_the_ending": 1, "outer_planes_before_relaxing": "RbErO, O at 0.5 Å, RbErO at 2.7 Å", "on_the_relaxed_bare_face": "each element's outermost atom lies at a depth of 0.0 Å for Rb, 0.3 Å for O and 0.7 Å for Er", "note": "The lattice lengths are the unstrained crystal's, and the bare levels the strained film's.", "hse06_gap_eV": 5.09, "r2scan_rvv10_gap_without_spin_orbit_coupling_eV": 4.09, "spin_orbit_coupling_included": true, "bare_ionisation_energy_eV": 4.27, "bare_electron_affinity_eV": -0.82}, "fit": "3 cells of RbErO₂(10-14) on 3 of LiAlSi(110), with [20-2-1] along [1-1-2], in 74.1 Å² and 195 atoms; the film is strained by −0.4% and −4.5% in the plane and +2.2% along its normal", "values": {"valence_offset_eV": -3.08, "conduction_offset_eV": 1.55, "work_of_separation_J_per_m2": 0.82, "shortest_distance_across_A": 1.79, "interface_dipole_eV": -2.87, "alignment": "straddling (type I), with the lower conduction edge in LiAlSi and the higher valence edge in LiAlSi"}, "standard_errors": {}, "definitions": {"valence_offset_eV": "The film's valence edge less the substrate's.", "conduction_offset_eV": "The film's conduction edge less the substrate's.", "work_of_separation_J_per_m2": "The energy to part the interface into two relaxed slabs, with the film still strained.", "shortest_distance_across_A": "The shortest distance between an atom of the substrate and one of the film.", "interface_dipole_eV": "How far joining raises the film's levels against the substrate's, from where a common vacuum level puts them."}, "search": ["the learned potential PET-MAD, with D3's dispersion, relaxed 32 placings, and has a work of separation of 0.89 J/m² for this one", "LiAlSi ends, before relaxing and in one cell of its face, in LiAlSi, LiAlSi at 2.1 Å", "RbErO₂ ends, before relaxing and in one cell of its face, in RbErO, O at 0.5 Å, RbErO at 2.7 Å", "the potential has no spin, and was given Y in place of Er"], "other_endings": [], "bonding": "shortest distance across 1.79 Å (O–Al, the film's atom first); contacts within 1.17 times their covalent radii and 0.7 Å of both atoms' shortest: O–Al 1.4 per nm² at 1.79 Å, O–Li 2.7 per nm² at 1.92–1.97 Å, Er–Si 1.4 per nm² at 3.34 Å, Rb–Si 5.4 per nm² at 3.39–3.80 Å, Rb–Li 2.7 per nm² at 3.40–3.55 Å, Rb–Al 2.7 per nm² at 3.47–3.87 Å", "structure": {"cell_A": [[4.178, 5.909, 0.0], [-8.356, 5.909, 0.0], [0.0, 0.0, 57.6]], "symbols": "Li Al Si Li Al Si Li Al Si Li Al Si Li Al Si Li Al Si Li Al Si Li Al Si Li Al Si Li Al Si Li Al Si Li Al Si Li Al Si Li Al Si Li Al Si Li Al Si Li Al Si Li Al Si Li Al Si Li Al Si Li Al Si Li Al Si Li Al Si Li Al Si Li Al Si Li Al Si Li Al Si Li Al Si Li Al Si Li Al Si Li Al Si Li Al Si Li Al Si O Rb Er O O Rb Er O O Rb Er O O Rb Er O O Rb Er O O Rb Er O O Rb Er O O Rb Er O O Rb Er O O Rb Er O O Rb Er O O Rb Er O O Rb Er O O Rb Er O O Rb Er O O Rb Er O O Rb Er O O Rb Er O O Rb Er O O Rb Er O O Rb Er O O Rb Er O O Rb Er O O Rb Er O", "substrate_atoms": 99, "positions_from_the_learned_potential_A": [[-4.18, 6.07, 7.19], [-4.18, 3.34, 7.97], [-6.27, 4.47, 7.44], [-2.09, 8.83, 9.64], [-6.26, 5.86, 9.54], [0.0, 7.34, 9.57], [-4.18, 5.91, 11.68], [-4.18, 8.87, 11.66], [-6.27, 4.44, 11.69], [-2.09, 8.86, 13.75], [-2.09, 5.91, 13.75], [-4.18, 7.39, 13.75], [-4.18, 5.91, 15.84], [-4.18, 8.86, 15.84], [-2.09, 10.34, 15.84], [-2.09, 8.86, 17.93], [-2.09, 5.91, 17.93], [-4.18, 7.39, 17.93], [-4.18, 5.91, 20.02], [-0.0, 8.86, 20.02], [-2.09, 10.34, 20.02], [-2.09, 8.86, 22.11], [-6.27, 5.91, 22.11], [-0.0, 7.39, 22.11], [-4.18, 5.91, 24.19], [-4.19, 8.86, 24.21], [-6.27, 4.44, 24.17], [-2.09, 8.8, 26.2], [-2.13, 5.84, 26.33], [-4.2, 7.3, 26.3], [-4.43, 6.23, 29.06], [-4.19, 9.31, 27.7], [-2.15, 10.37, 28.44], [0.0, 0.16, 7.19], [-4.18, 9.25, 7.97], [2.09, 4.47, 7.44], [-6.27, 8.83, 9.64], [2.09, 5.86, 9.54], [-4.17, 7.34, 9.57], [0.0, 0.01, 11.68], [0.0, 2.97, 11.66], [2.09, 4.44, 11.69], [2.09, 2.95, 13.75], [-6.27, 5.91, 13.75], [0.0, 1.48, 13.75], [4.18, 5.91, 15.84], [0.0, 2.95, 15.84], [2.09, 4.43, 15.84], [2.09, 2.95, 17.93], [-6.27, 5.91, 17.93], [0.0, 1.48, 17.93], [0.0, 0.0, 20.02], [-4.18, 8.86, 20.02], [2.09, 4.43, 20.02], [2.09, 2.95, 22.11], [2.09, 5.91, 22.11], [-4.18, 7.39, 22.11], [0.01, 0.01, 24.21], [-0.0, 2.95, 24.21], [2.09, 4.45, 24.15], [2.0, 2.95, 26.22], [-6.31, 5.86, 26.32], [0.01, 1.46, 26.3], [-0.16, 0.35, 28.8], [0.13, 2.97, 28.43], [2.12, 4.5, 28.28], [0.0, 6.07, 7.19], [0.0, 3.34, 7.97], [-2.09, 4.47, 7.44], [-2.09, 2.92, 9.64], [-2.08, 5.86, 9.54], [0.0, 1.43, 9.57], [0.0, 5.91, 11.68], [-4.18, 2.97, 11.66], [-2.09, 4.44, 11.69], [-2.09, 2.95, 13.75], [2.09, 5.91, 13.75], [0.0, 7.39, 13.75], [-0.0, 5.91, 15.84], [0.0, 8.86, 15.84], [-2.09, 4.43, 15.84], [-2.09, 2.95, 17.93], [2.09, 5.91, 17.93], [0.0, 7.39, 17.93], [0.0, 5.91, 20.02], [-0.0, 2.95, 20.02], [-2.09, 4.43, 20.02], [-2.09, 2.95, 22.11], [-2.09, 5.91, 22.11], [-0.0, 1.48, 22.11], [-0.01, 5.9, 24.19], [-4.17, 2.97, 24.18], [-2.09, 4.44, 24.17], [-1.98, 2.99, 26.33], [2.13, 5.92, 26.24], [0.01, 7.41, 26.24], [0.03, 5.79, 28.08], [-4.15, 3.44, 27.83], [-2.07, 4.47, 28.48], [-5.03, 8.63, 49.99], [-4.91, 5.84, 50.41], [-2.84, 8.76, 49.65], [-0.55, 9.04, 49.49], [-2.8, 8.82, 47.48], [-5.47, 8.0, 47.26], [-3.32, 11.04, 47.18], [-5.29, 5.29, 46.82], [-3.36, 10.97, 44.84], [-3.22, 8.23, 44.53], [-5.32, 5.28, 44.53], [-3.1, 5.49, 44.23], [-5.29, 5.28, 42.25], [-3.76, 10.42, 41.95], [-5.86, 7.47, 41.95], [-3.64, 7.68, 41.64], [-5.83, 7.47, 39.66], [-5.7, 4.73, 39.36], [-3.61, 7.69, 39.36], [-1.39, 7.9, 39.05], [-3.58, 7.7, 37.08], [-6.24, 6.92, 36.77], [-4.15, 9.88, 36.77], [-1.93, 10.09, 36.47], [-4.18, 9.85, 34.46], [-3.96, 7.13, 33.91], [-1.96, 10.03, 34.12], [-3.92, 4.35, 33.75], [-2.01, 9.95, 31.86], [-4.67, 9.22, 31.19], [-6.76, 6.05, 31.37], [-4.59, 6.42, 30.93], [-2.24, 6.66, 49.99], [-2.12, 3.87, 50.41], [-0.05, 6.8, 49.65], [2.23, 7.07, 49.49], [-0.01, 6.85, 47.48], [-2.69, 6.03, 47.26], [-0.53, 9.07, 47.18], [-2.51, 3.32, 46.82], [-0.57, 9.0, 44.84], [-0.44, 6.26, 44.53], [-2.53, 3.31, 44.53], [-0.31, 3.52, 44.23], [-2.5, 3.31, 42.25], [-0.98, 8.45, 41.95], [-3.07, 5.5, 41.95], [-0.85, 5.71, 41.64], [-3.04, 5.51, 39.66], [-2.91, 2.76, 39.36], [-0.82, 5.72, 39.36], [1.39, 5.93, 39.05], [-0.8, 5.73, 37.08], [-3.45, 4.95, 36.77], [-1.36, 7.91, 36.77], [0.85, 8.12, 36.47], [-1.38, 7.89, 34.48], [-1.27, 5.14, 34.16], [0.81, 8.06, 34.13], [-1.08, 2.35, 33.73], [0.76, 8.02, 31.78], [-1.78, 7.37, 30.72], [-3.84, 4.34, 31.53], [-1.68, 4.45, 31.6], [0.54, 4.69, 49.99], [0.66, 1.9, 50.41], [2.73, 4.83, 49.65], [-3.34, 11.01, 49.49], [2.77, 4.88, 47.48], [0.1, 4.06, 47.26], [2.25, 7.1, 47.18], [0.28, 1.35, 46.82], [2.22, 7.03, 44.84], [2.35, 4.29, 44.53], [0.26, 1.34, 44.53], [-5.88, 7.46, 44.23], [0.28, 1.34, 42.25], [1.81, 6.48, 41.95], [-0.28, 3.53, 41.95], [1.93, 3.74, 41.64], [-0.26, 3.54, 39.66], [-0.13, 0.79, 39.36], [1.96, 3.75, 39.36], [-4.18, 9.87, 39.05], [1.99, 3.76, 37.08], [-0.66, 2.99, 36.77], [1.42, 5.94, 36.77], [3.64, 6.15, 36.47], [1.4, 5.91, 34.45], [1.56, 3.19, 34.19], [3.63, 6.1, 34.11], [-6.65, 6.36, 33.59], [3.57, 6.03, 31.86], [0.88, 5.31, 31.36], [-1.28, 2.31, 31.5], [0.3, 1.9, 29.86]], "relaxed_positions_A": [[-4.18, 6.07, 7.19], [-4.18, 3.34, 7.97], [-6.27, 4.47, 7.44], [-2.09, 8.83, 9.64], [-6.26, 5.86, 9.54], [0.0, 7.34, 9.57], [-4.18, 5.91, 11.68], [-4.18, 8.87, 11.66], [-6.27, 4.44, 11.69], [-2.09, 8.86, 13.75], [-2.09, 5.91, 13.75], [-4.18, 7.39, 13.75], [-4.18, 5.91, 15.84], [-4.18, 8.86, 15.84], [-2.09, 10.34, 15.84], [-2.09, 8.86, 17.93], [-2.09, 5.91, 17.93], [-4.18, 7.39, 17.93], [-4.18, 5.91, 20.02], [0.0, 8.86, 20.02], [-2.09, 10.34, 20.02], [-2.09, 8.86, 22.11], [-6.27, 5.91, 22.11], [0.0, 7.39, 22.11], [-4.18, 5.91, 24.2], [-4.19, 8.87, 24.2], [-6.27, 4.44, 24.2], [-2.09, 8.8, 26.2], [-2.14, 5.86, 26.34], [-4.21, 7.32, 26.33], [-4.42, 6.21, 29.1], [-4.19, 9.3, 27.77], [-2.14, 10.39, 28.47], [0.0, 0.16, 7.19], [-4.18, 9.25, 7.97], [2.09, 4.47, 7.44], [-6.27, 8.83, 9.64], [2.09, 5.86, 9.54], [-4.17, 7.34, 9.57], [0.0, 0.01, 11.68], [0.0, 2.97, 11.66], [2.09, 4.44, 11.69], [2.09, 2.95, 13.75], [-6.27, 5.91, 13.75], [0.0, 1.48, 13.75], [4.18, 5.91, 15.84], [0.0, 2.95, 15.84], [2.09, 4.43, 15.84], [2.09, 2.95, 17.93], [-6.27, 5.91, 17.93], [0.0, 1.48, 17.93], [0.0, 0.0, 20.02], [-4.18, 8.86, 20.02], [2.09, 4.43, 20.02], [2.09, 2.95, 22.11], [2.09, 5.91, 22.11], [-4.18, 7.39, 22.11], [0.01, 0.02, 24.21], [-0.0, 2.95, 24.21], [2.09, 4.45, 24.17], [1.99, 2.96, 26.22], [-6.31, 5.88, 26.32], [0.01, 1.46, 26.34], [-0.14, 0.37, 28.86], [0.14, 2.97, 28.45], [2.12, 4.52, 28.32], [0.0, 6.07, 7.19], [0.0, 3.34, 7.97], [-2.09, 4.47, 7.44], [-2.09, 2.92, 9.64], [-2.08, 5.86, 9.54], [0.0, 1.43, 9.57], [0.0, 5.91, 11.68], [-4.18, 2.97, 11.66], [-2.09, 4.44, 11.69], [-2.09, 2.95, 13.75], [2.09, 5.91, 13.75], [0.0, 7.39, 13.75], [0.0, 5.91, 15.84], [0.0, 8.86, 15.84], [-2.09, 4.43, 15.84], [-2.09, 2.95, 17.93], [2.09, 5.91, 17.93], [0.0, 7.39, 17.93], [0.0, 5.91, 20.02], [0.0, 2.95, 20.02], [-2.09, 4.43, 20.02], [-2.09, 2.95, 22.11], [-2.09, 5.91, 22.11], [0.0, 1.48, 22.11], [-0.01, 5.91, 24.19], [-4.17, 2.97, 24.17], [-2.09, 4.44, 24.2], [-1.98, 2.97, 26.33], [2.13, 5.93, 26.25], [0.0, 7.4, 26.27], [0.02, 5.78, 28.11], [-4.16, 3.39, 27.92], [-2.07, 4.46, 28.51], [-5.01, 8.62, 49.89], [-4.89, 5.84, 50.31], [-2.83, 8.76, 49.55], [-0.54, 9.04, 49.39], [-2.79, 8.82, 47.37], [-5.46, 7.99, 47.15], [-3.31, 11.04, 47.08], [-5.28, 5.29, 46.72], [-3.34, 10.97, 44.73], [-3.21, 8.23, 44.43], [-5.3, 5.27, 44.43], [-3.09, 5.48, 44.12], [-5.28, 5.28, 42.15], [-3.75, 10.42, 41.84], [-5.84, 7.46, 41.84], [-3.63, 7.68, 41.53], [-5.82, 7.47, 39.56], [-5.68, 4.73, 39.25], [-3.6, 7.69, 39.25], [-1.38, 7.9, 38.95], [-3.57, 7.69, 36.97], [-6.22, 6.92, 36.67], [-4.14, 9.88, 36.67], [-1.92, 10.09, 36.36], [-4.17, 9.85, 34.41], [-3.95, 7.12, 33.86], [-1.95, 10.02, 34.08], [-3.92, 4.33, 33.74], [-1.99, 9.95, 31.87], [-4.66, 9.22, 31.2], [-6.73, 6.03, 31.4], [-4.59, 6.39, 31.01], [-2.23, 6.65, 49.89], [-2.11, 3.87, 50.31], [-0.04, 6.79, 49.55], [2.24, 7.07, 49.39], [-0.0, 6.85, 47.37], [-2.68, 6.02, 47.15], [-0.52, 9.07, 47.08], [-2.5, 3.32, 46.72], [-0.56, 9.0, 44.73], [-0.43, 6.26, 44.43], [-2.52, 3.3, 44.43], [-0.3, 3.51, 44.12], [-2.49, 3.31, 42.15], [-0.97, 8.45, 41.84], [-3.06, 5.49, 41.84], [-0.84, 5.71, 41.53], [-3.03, 5.5, 39.56], [-2.9, 2.76, 39.25], [-0.81, 5.72, 39.25], [1.41, 5.93, 38.95], [-0.78, 5.72, 36.97], [-3.44, 4.95, 36.67], [-1.35, 7.91, 36.67], [0.87, 8.12, 36.36], [-1.37, 7.89, 34.43], [-1.26, 5.13, 34.11], [0.81, 8.05, 34.09], [-1.09, 2.32, 33.7], [0.76, 8.02, 31.79], [-1.79, 7.36, 30.73], [-3.85, 4.32, 31.55], [-1.7, 4.41, 31.61], [0.56, 4.68, 49.89], [0.68, 1.9, 50.31], [2.74, 4.82, 49.55], [-3.33, 11.01, 49.39], [2.78, 4.88, 47.37], [0.11, 4.05, 47.15], [2.26, 7.1, 47.08], [0.29, 1.35, 46.72], [2.23, 7.03, 44.73], [2.36, 4.29, 44.43], [0.27, 1.33, 44.43], [-5.87, 7.45, 44.12], [0.29, 1.34, 42.15], [1.82, 6.48, 41.84], [-0.27, 3.52, 41.84], [1.95, 3.74, 41.53], [-0.24, 3.53, 39.56], [-0.11, 0.79, 39.25], [1.97, 3.75, 39.25], [-4.17, 9.87, 38.95], [2.0, 3.75, 36.97], [-0.65, 2.98, 36.67], [1.43, 5.94, 36.67], [3.65, 6.15, 36.36], [1.41, 5.91, 34.4], [1.57, 3.18, 34.13], [3.64, 6.09, 34.05], [-6.66, 6.33, 33.59], [3.6, 6.03, 31.86], [0.88, 5.31, 31.37], [-1.29, 2.29, 31.51], [0.31, 1.97, 29.93]], "largest_force_eV_per_A": 0.064}, "notes_on_the_results": {"warnings": ["In the slab of RbErO₂, the elements' potentials have shifted from the bulk's by amounts that differ by 0.32 eV, and their mean places its edges.", "The joined cell has rearranged, moving an atom of O in RbErO₂ by 1.7 Å, and another search could end elsewhere."]}, "run_times": ["structure search with the learned potential PET-MAD and D3 (195 atoms): 345 s on 16 vCPUs (AMD EPYC).", "r²SCAN+rVV10 potentials and edges of a bulk crystal in our DFT code, 2 runs (3 to 4 atoms): 5 to 9 s each on 16 vCPUs (AMD EPYC, Intel Xeon).", "HSE06 band edges of a bulk crystal in our DFT code (3 atoms): 5 s on 16 vCPUs (AMD EPYC).", "HSE06 band edges of a bulk crystal in our DFT code (4 atoms): 30 s on 16 vCPUs (Intel Xeon).", "r²SCAN+rVV10 relaxation of a slab in our DFT code, 3 runs (96 to 195 atoms): 47 to 436 s each on 16 vCPUs (AMD EPYC, Intel Xeon).", "r²SCAN+rVV10 single point of a slab in our DFT code, 3 runs (96 to 195 atoms): 19 to 212 s each on 16 vCPUs (AMD EPYC)."]}